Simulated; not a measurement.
{"property": "how strain changes a point defect's energies", "host": "polar orthorhombic HfO2", "formula": "HfO2", "defect": "a vacancy of O", "symbol": "v_O", "method": "Plane-wave PAW DFT, in a supercell of 144 sites with one k-point away from Γ, Gaussian smearing of 0.01 eV and no symmetry, at 0 K and without vibrations, dispersion or spin–orbit coupling. Each charge starts from its own lowest site, structure and spin, which a search of many sites, rebonded shapes and random moves had found in r²SCAN and HSE06, without strain and with an older build. HSE06 relaxed the atoms to 0.005 eV/Å without strain, and to 0.01 at each strain of the series. DD-r²SCAN and r²SCAN each moved the atoms again, without strain. Each method has its own lattice and elastic constants, and its cutoff's middle is 510 eV in HSE06, 570 eV in DD-r²SCAN and 570 eV in r²SCAN. DD-r²SCAN is a dielectric-dependent global hybrid on r²SCAN, whose 21.2% of exact exchange is the inverse of r²SCAN's optical permittivity. Each relaxed cell was searched for lower electronic states, with an open shell's net spin held. A strained one starts from the unstrained structure and magnetic order, so another form may come lower under strain. Dipoles come from the stress less the perfect supercell's, averaged over the defect's own symmetry. Charged formation energies have Kumagai and Oba's correction, with r²SCAN's static permittivity and its slope in the strain. Their dipoles take the band edge's own slope, in place of the program's estimated offset.", "known_error": "Against measurements, and as a share of their mean size, HSE06 missed the volumes of 12 dopants in Si, Ge, GaAs and diamond by 20% on average, the pressure shifts of 16 levels in Si, Ge, GaAs and InP by 19%, and the traceless dipoles of 6 defects in Si and diamond by 26%, with every clear sign right. Most of those levels' shifts are largely the band's own. No other host was checked, and so no oxide or nitride.", "definitions": "Strain and stress are positive in tension. The conventional cell's a lies along x and its b in the plane of x and y, and tensors are listed as xx, yy, zz, yz, xz and xy. The elastic dipole is minus the formation energy's slope in the strain, with the atoms' chemical potentials fixed. The relaxation volume is that energy's slope in the pressure, where 1 Å³ is 6.24 meV/GPa. It's the crystal's change of volume at a fixed number of sites. An atom's listed neighbours are only its nearest, and may leave out bonds that are over about a tenth longer. So these volumes and the series leave out the new site that a vacancy's atom may take elsewhere, which its formation volume and enthalpy would include. A charged defect's values depend on where its electrons go, and have the Fermi level tied to the valence band's top unless they name the conduction band. Where a strain splits either edge, dipoles and slopes take its mean, while the series takes the highest valence state and the lowest conduction one. Under biaxial strain the crystal is a film on the named plane with a free face, and under uniaxial stress a bar along the named direction with free sides, both by linear elasticity. The values hold only for the printed form and its copies under the host's symmetry. Any form on an unlike site or along an unlike bond wasn't strained, though it can lie close in energy and have slopes of the other sign.", "notes": ["By the search it can also take the charge -2 and -1, at which it wasn't strained.", "All the methods share a supercell and k-point that needn't have the host's symmetry. Where an unpaired electron has nearly equal orbitals to choose from, that can pick one or turn the dipole."], "host_crystal": {"space_group": "Pca2_1", "a_b_c_Å": {"HSE06": [5.245, 5.034, 5.061], "DD-r²SCAN": [5.226, 5.017, 5.043], "r²SCAN": [5.246, 5.03, 5.059]}, "volume_per_atom_Å3": {"HSE06": 11.14, "DD-r²SCAN": 11.02, "r²SCAN": 11.12}, "bulk_modulus_GPa": {"HSE06": 222, "DD-r²SCAN": 235, "r²SCAN": 223}, "elastic_constants_in_HSE06_GPa": {"C11": 384, "C12": 146, "C13": 108, "C22": 425, "C23": 134, "C33": 416, "C44": 100, "C55": 93, "C66": 137}, "band_gap_eV": {"HSE06": 6.09, "DD-r²SCAN": 6.9, "r²SCAN": 4.94}, "gap_under_pressure_meV_per_GPa": {"HSE06": 8.8, "DD-r²SCAN": 11.3, "r²SCAN": 11.1}, "dipole_to_add_per_unit_charge_for_the_conduction_band_in_HSE06_eV": [-0.1, 2.9, 3.4, 0.0, 0.0, 0.0]}, "states": [{"charge": 2, "net_spin_μB": 0, "structure_in_HSE06": {"point_group_within_0.1_Å": "1", "in_words": "A site of O, which in the perfect crystal has 4 neighbours at a mean 2.18 Å, is empty, with 4 Hf at 2.28 to 2.53 Å from its middle. The host's other largest moves are Hf by 0.40 Å and O by 0.32 Å.", "nearest_atoms_Å": ["O -0.17 0.03 -2.22", "Hf 1.51 1.10 -1.32", "Hf -1.29 -1.49 -1.25", "Hf -1.65 1.12 1.41", "Hf 1.26 -1.60 1.51"]}, "elastic_dipole_eV": {"HSE06": [2.9, 3.0, -2.1, 4.2, -4.5, -1.8], "DD-r²SCAN": [2.4, 2.8, -2.6, 4.3, -4.3, -2.1], "r²SCAN": [2.6, 2.9, -2.9, 4.0, -4.1, -2.2]}, "relaxation_volume_Å3": {"HSE06": 0.9, "DD-r²SCAN": 0.5, "r²SCAN": 0.5}, "relaxation_volume_with_the_Fermi_level_at_the_conduction_band_Å3": {"HSE06": 3.7, "DD-r²SCAN": 4.1, "r²SCAN": 4.1}, "slopes_of_the_formation_energy": {"meV_per_%_of_biaxial_strain": {"(0 0 1)": {"HSE06": -70, "DD-r²SCAN": -69, "r²SCAN": -72}}, "meV_per_%_of_strain_under_uniaxial_stress": {"[1 0 0]": {"HSE06": -23, "DD-r²SCAN": -20, "r²SCAN": -22}}}}, {"charge": 1, "net_spin_μB": 1, "structure_in_HSE06": {"point_group_within_0.04_Å": "1", "in_words": "A site of O, which in the perfect crystal has 3 neighbours at a mean 2.10 Å, is empty, with 3 Hf at 2.14 to 2.25 Å from its middle. The largest moments, in μB, are 0.27 on Hf, 0.21 on Hf and 0.18 on Hf.", "nearest_atoms_Å": ["Hf 0.91 1.79 0.74", "Hf -1.84 -1.03 0.76", "Hf 0.57 -1.04 -1.92"]}, "elastic_dipole_eV": {"HSE06": [-0.7, -3.2, -0.2, 0.9, -1.6, 1.3], "DD-r²SCAN": [-0.9, -3.5, -0.2, 0.9, -1.5, 1.1], "r²SCAN": [-0.8, -3.2, -0.1, 0.9, -1.5, 1.1]}, "relaxation_volume_Å3": {"HSE06": -0.9, "DD-r²SCAN": -1.0, "r²SCAN": -0.9}, "relaxation_volume_with_the_Fermi_level_at_the_conduction_band_Å3": {"HSE06": 0.5, "DD-r²SCAN": 0.8, "r²SCAN": 0.9}, "slopes_of_the_formation_energy": {"meV_per_%_of_biaxial_strain": {"(0 0 1)": {"HSE06": 39, "DD-r²SCAN": 43, "r²SCAN": 39}}, "meV_per_%_of_strain_under_uniaxial_stress": {"[1 0 0]": {"HSE06": -2, "DD-r²SCAN": -2, "r²SCAN": -2}}}}, {"charge": 0, "net_spin_μB": 0, "structure_in_HSE06": {"point_group_within_0.1_Å": "1", "in_words": "A site of O, which in the perfect crystal has 4 neighbours at a mean 2.18 Å, is empty, with 4 Hf at 2.08 to 2.28 Å from its middle.", "nearest_atoms_Å": ["Hf -1.36 0.95 -1.25", "Hf -1.06 -1.36 1.22", "Hf 1.22 -1.37 -1.24", "Hf 1.59 1.00 1.28"]}, "elastic_dipole_eV": {"HSE06": [-2.0, -1.9, -4.4, 0.8, 0.6, 0.9], "DD-r²SCAN": [-2.0, -1.9, -4.6, 0.8, 0.6, 0.9], "r²SCAN": [-2.0, -1.9, -4.7, 0.8, 0.5, 0.9]}, "relaxation_volume_Å3": {"HSE06": -2.0, "DD-r²SCAN": -2.0, "r²SCAN": -2.1}, "slopes_of_the_formation_energy": {"meV_per_%_of_biaxial_strain": {"(0 0 1)": {"HSE06": 13, "DD-r²SCAN": 11, "r²SCAN": 11}}, "meV_per_%_of_strain_under_uniaxial_stress": {"[1 0 0]": {"HSE06": 7, "DD-r²SCAN": 6, "r²SCAN": 7}}}}], "levels": [{"transition": "(+2/+1)", "notes": ["These charges' lowest forms are different centres, on unlike sites. So this level and its shifts hold only if the defect can move from one to the other."], "above_the_valence_band_eV": {"HSE06": 3.72, "DD-r²SCAN": 4.08, "r²SCAN": 2.93}, "growth_of_its_distance_from_the_valence_band_meV_per_GPa": {"HSE06": -11, "DD-r²SCAN": -9, "r²SCAN": -9}, "growth_of_its_distance_from_the_conduction_band_meV_per_GPa": {"HSE06": 20, "DD-r²SCAN": 21, "r²SCAN": 20}}, {"transition": "(+1/0)", "notes": ["These charges' lowest forms are different centres, on unlike sites. So this level and its shifts hold only if the defect can move from one to the other."], "above_the_valence_band_eV": {"HSE06": 3.88, "DD-r²SCAN": 4.35, "r²SCAN": 3.1}, "growth_of_its_distance_from_the_valence_band_meV_per_GPa": {"HSE06": -7, "DD-r²SCAN": -6, "r²SCAN": -7}, "growth_of_its_distance_from_the_conduction_band_meV_per_GPa": {"HSE06": 16, "DD-r²SCAN": 17, "r²SCAN": 18}}], "agreement_of_the_methods": "Each of the defect's volumes and slopes has 3 methods. Of the 13 that aren't close to zero, they agree on every sign, and their range is a median 14% of the largest size. They agree on the order of the charges' volumes.", "series_in_HSE06": {"hydrostatic_pressure": {"volume_change_%": [-1.5, 0.0, 1.5], "pressure_GPa": [3.48, 0.0, -3.15], "band_gap_eV": [6.121, 6.085, 6.062], "charge_+2": {"change_in_formation_energy_meV": [11, 0, -29], "the_same_at_the_conduction_band_meV": [83, 0, -75], "mean_distance_from_an_empty_site_of_O_to_its_neighbours_Å": [2.383, 2.399, 2.415]}, "charge_+1": {"change_in_formation_energy_meV": [-23, 0, 13], "the_same_at_the_conduction_band_meV": [13, 0, -10], "mean_distance_from_an_empty_site_of_O_to_its_neighbours_Å": [2.194, 2.21, 2.228]}, "charge_0": {"change_in_formation_energy_meV": [-46, 0, 38], "mean_distance_from_an_empty_site_of_O_to_its_neighbours_Å": [2.154, 2.169, 2.185]}, "(+2/+1)_between_different_centres_above_the_valence_band_eV": [3.682, 3.716, 3.758], "(+1/0)_between_different_centres_above_the_valence_band_eV": [3.859, 3.882, 3.906]}, "biaxial_strain_on_(0 0 1)": {"strain_%": [-2.0, -1.0, 0.0, 1.0, 2.0], "stress_GPa": [-10.51, -5.04, 0.0, 4.52, 8.34], "volume_change_per_unit_strain": 1.42, "band_gap_eV": [6.093, 6.098, 6.085, 6.081, 6.102], "rise_of_the_valence_top_beyond_its_mean_slope_meV": [17, -2, 0, -3, -18], "charge_+2": {"change_in_formation_energy_meV": [134, 58, 0, -86, -200], "the_same_at_the_conduction_band_meV": [150, 83, 0, -95, -167], "mean_distance_from_an_empty_site_of_O_to_its_neighbours_Å": [2.377, 2.388, 2.399, 2.409, 2.421]}, "charge_+1": {"change_in_formation_energy_meV": [-85, -46, 0, 30, 42], "the_same_at_the_conduction_band_meV": [-77, -33, 0, 26, 59], "mean_distance_from_an_empty_site_of_O_to_its_neighbours_Å": [2.179, 2.194, 2.21, 2.227, 2.242]}, "charge_0": {"change_in_formation_energy_meV": [-55, -20, 0, 6, 3], "mean_distance_from_an_empty_site_of_O_to_its_neighbours_Å": [2.139, 2.154, 2.169, 2.184, 2.199]}, "(+2/+1)_between_different_centres_above_the_valence_band_eV": [3.497, 3.612, 3.716, 3.833, 3.959], "(+1/0)_between_different_centres_above_the_valence_band_eV": [3.912, 3.908, 3.882, 3.858, 3.842], "notes": ["At +2%, the two levels of the charge +1 are in reverse order, so these forms give it no stable range there, though another of its centres might."]}, "uniaxial_stress_along_[1 0 0]": {"strain_%": [-1.0, 0.0, 1.0], "stress_GPa": [-3.36, 0.0, 3.11], "volume_change_per_unit_strain": 0.54, "band_gap_eV": [6.071, 6.085, 6.102], "charge_+2": {"change_in_formation_energy_meV": [15, 0, -30], "the_same_at_the_conduction_band_meV": [-13, 0, 3], "mean_distance_from_an_empty_site_of_O_to_its_neighbours_Å": [2.397, 2.399, 2.4]}, "charge_+1": {"change_in_formation_energy_meV": [1, 0, -4], "the_same_at_the_conduction_band_meV": [-14, 0, 13], "mean_distance_from_an_empty_site_of_O_to_its_neighbours_Å": [2.205, 2.21, 2.216]}, "charge_0": {"change_in_formation_energy_meV": [-10, 0, 4], "mean_distance_from_an_empty_site_of_O_to_its_neighbours_Å": [2.163, 2.169, 2.176]}, "(+2/+1)_between_different_centres_above_the_valence_band_eV": [3.702, 3.716, 3.743], "(+1/0)_between_different_centres_above_the_valence_band_eV": [3.871, 3.882, 3.89]}}, "run_times": ["HSE06 relaxation and search for lower states of the perfect supercell, in the DFT code (144 atoms): 43 s on one H200.", "HSE06 relaxation and search for lower states, in the DFT code (143 atoms): 42 s on one H100.", "HSE06 relaxations and searches for lower states under strain of the perfect supercell, in the DFT code, 3 runs (144 atoms): 71 to 142 s each on one H200.", "HSE06 relaxations and searches for lower states under strain, in the DFT code, 3 runs (143 atoms): 210 to 297 s each on one H200.", "HSE06 relaxation and search for lower states, in the DFT code, 2 runs (143 atoms): 44 to 60 s each on one H200.", "DD-r²SCAN relaxation and search for lower states of the perfect supercell, in the DFT code (144 atoms): 57 s on one H100.", "DD-r²SCAN relaxation and search for lower states, in the DFT code, 3 runs (143 atoms): 65 to 77 s each on one H200.", "r²SCAN relaxation and search for lower states of the perfect supercell, in the DFT code (144 atoms): 171 s on 16 vCPUs (AMD EPYC).", "r²SCAN relaxation and search for lower states, in the DFT code, 3 runs (143 atoms): 135 to 279 s each on 16 vCPUs (AMD EPYC)."]}